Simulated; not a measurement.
{"property": "cleavage", "host": "Al2O3", "host_structure": "corundum-type", "plane": "(0 0 0 1)", "series": ["The cleavage of corundum-type Al2O3", "The cleavage of corundum-type crystals on (0 0 0 1)"], "definition": "The work of separation is the energy to part the crystal at a cut, per unit area, and so is the sum of the two new faces' energies. The rigid one moves the two sides apart with no atom relaxed, and the traction is its slope with the opening. The cut is the one with the lowest relaxed work that was found in the plane's own cell, and the lowest work also counts any wider cell that was searched. Griffith's toughness is the stress intensity at which a sharp mode-I crack on this plane releases the lowest work, by anisotropic elasticity in plane strain. It is given as a range over the directions of the crack's front. It leaves out lattice trapping and plastic flow, so a ductile metal's real toughness is far higher. The z axis is the plane's normal, so a slab's upper face is (0 0 0 1).", "method": "r²SCAN in VASP 6.6.1 (a patched build), on 40 atoms that are 17.3 Å thick, in a cell of 4.76 × 4.76 Å at 60°, with about 12.5 Å of vacuum once they're apart. The learned potential PET-MAD ranked 9 cuts of the plane's own cell, and searched the lowest for other forms, in 48 relaxations from shakes and bursts of heat. It searched 1 doubled cell likewise, for reconstructions and stepped cuts, in 339 more. r²SCAN then relaxed the starts that are listed, and every value and structure here is DFT's. No atom was added or removed, and a reconstruction of a longer period would be missed. Forms in which N or O pairs as in a molecule were left out, where there was any other. Proposed forms in which a layer peels off were left out, since in a metastable crystal they begin another phase. So were clean faces on which the search's heat or hard shakes had put an atom on another element's site, or sunk one metal below another, which takes diffusion. The slab's middle, with 10 of its atoms, was held as in the crystal. The rest was relaxed on 9 k-points, and the energy is on 25 k-points, with Gaussian smearing of 0.07 eV and, where its faces differ, a dipole correction. A relaxation had that only if the slab has a gap and its two vacuum levels differ by over 1 eV. The closed cell has the same points in the plane, and its cut was opened by lengthening its third vector. All values are from plane waves to 600 eV and the PAW datasets Al and O_GW_new. Stresses were corrected for the basis's Pulay stress. Moments, parallel on each face, were tried on the atoms that lose bonds, in the rigid cut and in any low slab with a gap under 0.6 eV. A magnetic state is given if it's over 4 meV lower, so where moments are just setting in, a traction can be too high by a few per cent of the peak. PBEsol and r²SCAN+rVV10 repeated the key energies, and the traction at r²SCAN's peak, as single points on its structures, strained to their own lattices, but for r²SCAN+rVV10, which is on r²SCAN's. HSE06 repeated the relaxed work on the unstrained structures and 12 k-points, with r²SCAN's change to the finer mesh added. The other functionals had the starting moments of r²SCAN's magnetic states, and tried no others. Bader's charges are from critic2. Neighbours are listed out to 2.26 Å, or to 1.22 times the nearest one's distance if that is more, and gaps are those on the k-mesh. There is no spin–orbit coupling, zero-point motion or temperature.", "known_errors": "On the cases calculated so far, the main method missed its check against published measurements, most of them taken from abstracts or at second hand: Griffith's toughness was off by 31% (0.18 MPa√m) at the median of 37 measured planes of brittle crystals, and too low in 25, and the order was right in 92% of the pairs whose measurements differ by over 30%. The plane of lowest toughness was one that is seen to cleave most readily in 36 of 47 crystals. In a sample of planes, a finer k-mesh or a thicker slab moved the work by under 1%, but by 3% where a face reconstructs deeply. Single points in a second code, our DFT code, on the same structures gave most works within 2%, and all within about 4%. With dispersion a slab still attracts its images: twice the vacuum raised such functionals' works by up to 0.013 J/m², which is 3% of a layered crystal's. A harder search of the wider cells was then added wherever a wider form competes, except in metallic elements, but such a plane may have a still lower one. The traction is that of the cut of the lowest rigid work, and on the learned potential another cut's peak is over 10% lower in 4% of planes.", "rigid_work_of_separation_J_per_m2": {"r2SCAN": 8.01, "PBEsol": 7.54, "r2SCAN+rVV10": 8.44}, "relaxed_work_of_separation_J_per_m2": {"r2SCAN": 3.81, "PBEsol": 3.58, "r2SCAN+rVV10": 4.27, "HSE06": 3.46}, "agreement_on_the_lowest_work": "The methods span 0.81 J/m², or 21% of their mean size.", "peak_traction_GPa": {"r2SCAN": 55.1, "PBEsol": 51.2, "r2SCAN+rVV10": 56.2}, "agreement_on_the_traction": "The methods span 5 GPa, or 9% of their mean size.", "opening_at_the_peak_r2SCAN_ang": 0.54, "Griffith_toughness_r2SCAN_MPa_sqrt_m": [1.3, 1.3], "stiffness_along_the_normal_r2SCAN_GPa": 509, "cut": {"bonds_broken_in_the_cell": "6 Al–O of 1.97 Å", "outermost_atoms": "1 Al on both faces", "gap_between_its_atomic_planes_ang": 0.48, "bonds_broken_per_nm2": 30.6, "rigid_work_per_broken_bond_r2SCAN_eV": 1.63}, "perfect_crystal_r2SCAN": {"space_group": "R-3c (167)", "conventional_cell_to_which_the_indices_refer": {"a_ang": 4.755, "c_ang": 12.986, "gamma": 120.0}, "gap_eV": 7.19, "atoms": [{"element": "Al", "neighbours_ang": "3 O at 1.855, 3 O at 1.967", "bader_charge_e": 2.52}, {"element": "O", "neighbours_ang": "2 Al at 1.855, 2 Al at 1.967", "bader_charge_e": -1.68}]}, "rigid_opening_r2SCAN": {"columns": ["opening_ang", "energy_J_per_m2", "traction_GPa", "gap_eV"], "rows": ["0 | 0.0 | -0.01 | 7.19", "0.15 | 0.248 | 30.4 | 7.02", "0.3 | 0.843 | 47.1 | 6.63", "0.45 | 1.611 | 54.2 | 6.04", "0.54 | 2.104 | 55.1 | 5.63", "0.6 | 2.433 | 54.7 | 5.34", "0.8 | 3.492 | 50.4 | 4.36", "1.05 | 4.641 | 41.3 | 3.27", "1.4 | 5.851 | 28.2 | 2.1", "1.9 | 6.903 | 15.1 | 1.07", "2.6 | 7.586 | 5.8 | 0.41", "3.6 | 7.91 | 1.59 | 0.19", "apart | 8.011 | – | 0.64"]}, "starts_on_the_coarser_mesh_r2SCAN": [{"start": "the rigid cut", "work_J_per_m2": 3.81, "ended": "as the one given"}, {"start": "a shake of the best", "work_J_per_m2": 3.81}], "relaxed_slab_r2SCAN": {"slab_gap_eV": 5.49, "ionisation_energy_of_the_highest_filled_level_which_may_be_a_surface_state_eV": 6.64, "outermost_atoms_of_either_face": [{"element": "Al", "depth_ang": 0.0, "moved_outwards_ang": -0.7, "moved_sideways_ang": 0.0, "neighbours_ang": "3 O at 1.688", "bader_charge_e": 2.45}, {"element": "O", "depth_ang": 0.14, "moved_outwards_ang": 0.0, "moved_sideways_ang": 0.08, "neighbours_ang": "1 Al at 1.688, 1 Al at 1.802, 1 Al at 1.886", "bader_charge_e": -1.65}, {"element": "Al", "depth_ang": 1.02, "moved_outwards_ang": -0.03, "moved_sideways_ang": 0.0, "neighbours_ang": "3 O at 1.802, 3 O at 1.950", "bader_charge_e": 2.51}, {"element": "Al", "depth_ang": 1.28, "moved_outwards_ang": 0.19, "moved_sideways_ang": 0.0, "neighbours_ang": "3 O at 1.886, 3 O at 1.928", "bader_charge_e": 2.52}, {"element": "O", "depth_ang": 2.29, "moved_outwards_ang": 0.02, "moved_sideways_ang": 0.02, "neighbours_ang": "1 Al at 1.861, 1 Al at 1.928, 1 Al at 1.950, 1 Al at 1.988", "bader_charge_e": -1.68}], "structure": {"cell_ang": [[4.755, 0.0, 0.0], [2.378, 4.118, 0.0], [0.0, 0.0, 29.3]], "atoms_ang": ["Al 0.000 0.000 6.948", "O 0.807 1.476 7.089", "O -1.682 -0.039 7.089", "O 0.875 -1.437 7.089", "Al 2.378 1.373 7.965", "Al -2.378 -1.373 8.227", "O -0.737 -1.463 9.236", "O 1.635 0.093 9.236", "O -0.899 1.370 9.236", "Al 0.000 0.000 10.119", "Al 2.378 1.373 10.563", "O 3.102 2.853 11.419", "O 0.733 1.260 11.419", "O 3.298 0.005 11.419", "Al 4.755 2.746 12.257", "Al 0.000 0.000 12.743", "O 1.649 -0.111 13.585", "O 4.027 1.484 13.585", "O 1.456 2.746 13.585", "Al 2.378 1.373 14.427", "Al 4.755 2.746 14.907", "O 5.484 4.230 15.749", "O 3.106 2.634 15.749", "O 5.677 1.373 15.749", "Al 7.133 4.118 16.591", "Al 2.378 1.373 17.078", "O 4.031 1.265 17.916", "O 6.400 2.858 17.916", "O 3.836 4.113 17.916", "Al 4.755 2.746 18.771", "Al 7.133 4.118 19.216", "O 7.870 5.581 20.099", "O 5.498 4.025 20.099", "O 8.032 2.749 20.099", "Al 9.511 5.491 21.108", "Al 4.755 2.746 21.370", "O 6.326 2.642 22.245", "O 8.815 4.158 22.245", "O 6.258 5.555 22.245", "Al 7.133 4.118 22.386"]}}, "run_times": ["r²SCAN relaxation of the crystal, in VASP (10 atoms): 215 s on 32 vCPUs (Intel Xeon).", "a search of cuts and their faces on the learned potential PET-MAD (40 atoms): 124 s on 16 vCPUs (Intel Xeon).", "r²SCAN relaxation of a slab, in VASP (40 atoms): 763 s on 32 vCPUs (AMD EPYC).", "r²SCAN relaxation of a slab, from a shake, in VASP (40 atoms): 534 s on 32 vCPUs (AMD EPYC).", "r²SCAN single point of the closed cell, in VASP, 2 runs (40 atoms): 115 to 135 s each on 32 vCPUs (AMD EPYC).", "r²SCAN single point of a slab, in VASP, 3 runs (40 atoms): 187 to 311 s each on 32 vCPUs (AMD EPYC).", "r²SCAN single point of a partly opened cut, in VASP, 11 runs (40 atoms): 76 to 230 s each on 32 vCPUs (AMD EPYC, Intel Xeon).", "PBEsol relaxation of the crystal, in VASP (10 atoms): 32 s on 32 vCPUs (AMD EPYC).", "PBEsol single point of the closed cell, in VASP (40 atoms): 32 s on 32 vCPUs (AMD EPYC).", "PBEsol single point of a slab, in VASP, 2 runs (40 atoms): 70 to 109 s each on 32 vCPUs (AMD EPYC).", "PBEsol single point of a partly opened cut, in VASP (40 atoms): 32 s on 32 vCPUs (AMD EPYC).", "r²SCAN+rVV10 single point of the closed cell, in VASP (40 atoms): 78 s on 32 vCPUs (AMD EPYC).", "r²SCAN+rVV10 single point of a slab, in VASP, 2 runs (40 atoms): 192 to 211 s each on 32 vCPUs (AMD EPYC, Intel Xeon).", "r²SCAN+rVV10 single point of a partly opened cut, in VASP (40 atoms): 81 s on 32 vCPUs (AMD EPYC).", "HSE06 single point of the closed cell, in VASP (40 atoms): 1,560 s on 32 vCPUs (AMD EPYC).", "HSE06 single point of a slab, in VASP (40 atoms): 1,184 s on 32 vCPUs (AMD EPYC).", "a search of faces in a wider cell on the learned potential PET-MAD (80 atoms): 2,901 s on 16 vCPUs (AMD EPYC).", "r²SCAN phonons and stiffness of the unstrained crystal, in VASP (20 atoms): 1,022 s on 32 vCPUs (AMD EPYC)."]}